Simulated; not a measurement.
{"property": "nucleation of a metal on a surface: a small cluster, flat against heaped", "metal": "Cu", "atoms": 5, "substrate": "monolayer WS₂", "series": ["Cu clusters on monolayer WS₂, by the number of atoms", "Clusters of 5 atoms on monolayer WS₂, by the metal", "Clusters of 5 Cu atoms, by the substrate"], "slab": "It's one free-standing layer. Its cell has 48 atoms.", "method": "Plane-wave PAW DFT, with a dipole correction, a 2×2 k-mesh and 0.03 eV of Gaussian smearing, from which the energies are extrapolated to none. r²SCAN+rVV10 (cutoff 450 eV) chose the structures. PBEsol (420 eV) and rev-vdW-DF2 (420 eV) relaxed those again wherever they give a value, with no wider search. Each of these has its own lattice constant. In the DFT code each final energy had a search for lower electronic states with collinear spins, which doesn't try every magnetic order. There is no spin–orbit, zero-point or thermal term, and no vibrations were calculated. The free atom is in each method's lowest state, which needn't be the real atom's.", "search": "The learned potentials PET-MAD-S v1.6.0 and PET-OMat-S v1.0.0 (with D3) and a third one relaxed 470 random, grown and altered starts, and any that split or came within 4.3 Å of its periodic image was dropped. r²SCAN+rVV10 at 450 eV on a 1×1 k-mesh shifted off Γ began to relax 15 of their low structures, and went on with 5, of which 3 had the full settings. A potential also chose some of the relaxations' steps, but every structure here ends on DFT's own forces (at most 0.06 eV/Å, or 0.08 in the other relaxed methods).", "definitions": "A cluster is heaped if an atom sits on top of others, or stands over 1.2 Å above one and clearly further from the slab, so an upright one counts. Any other is called flat, and can be tilted, puckered or even three-dimensional. Either may be a saddle. One under which a bond of the slab has parted counts apart, as reacted. Reactions, alloying and defects weren't searched for. But for their difference, the energies are of the lower of flat and heaped, and a positive binding is a gain.", "known_errors": "This method missed our own marks against measurements. In r²SCAN+rVV10, dimers' binding on metals had a median error of 47% (0.09 eV; always guessing the measured median gives 34%), too strong in 6 of 14, with the right sign in 10 of 11 changes over 0.1 eV. Lone atoms' binding, nearly all on metals, had a median error of 26% (0.53 eV; always guessing the measured median gives 15%), too strong in 21 of 26, with the right sign in 48 of 62 changes over 0.1 eV. Whether the flat cluster of six is the lower gave the observed wetting in 50 of 59 pairs, and wrongly said 'wets' in 9 and 'does not wet' in 0, while guessing that metals alone are wetted gets 50. No nitride, silica or passivated face was among these. A search of twice the effort from another seed, on 25 random pairs of this sort, ended over 0.1 eV lower for 8 of 129 structures and as much higher for 1 (by at most 1.2 eV, or 11% of that one's binding against free atoms). It found 6 forms that the first hadn't, and missed 3. With a denser mesh (and a metal one layer thicker) or a wider sheet, the binding per atom of 12 clusters of four against free atoms moved by at most 0.09 eV (2%). Heaped less flat moved by at most 0.11 eV (10% of its mean size), but for one case whose new search missed the lowest heap, by 2.0 eV.", "note": "Its flat form's atoms differ in height by 0.8 Å, so that form isn't a level layer.", "energies_eV": {"heaped less flat, for the whole cluster (positive if flat is lower)": {"r²SCAN+rVV10": -0.08, "PBEsol": -0.04, "rev-vdW-DF2": -0.06}, "binding per atom, against lone adatoms": {"r²SCAN+rVV10": 1.0, "PBEsol": 0.93, "rev-vdW-DF2": 1.01}, "binding of the last atom, against a lone adatom": {"r²SCAN+rVV10": 1.52, "PBEsol": 1.42, "rev-vdW-DF2": 1.48}, "energy per atom over the bulk metal": {"r²SCAN+rVV10": 1.69, "PBEsol": 1.63, "rev-vdW-DF2": 1.46}, "binding per atom, against free atoms": {"r²SCAN+rVV10": 2.44, "PBEsol": 2.44, "rev-vdW-DF2": 2.13}, "binding against two clusters, of 3 and 2 atoms": {"r²SCAN+rVV10": 2.11, "PBEsol": 1.88, "rev-vdW-DF2": 1.81}}, "agreement_on_the_sign": {"heaped less flat, for the whole cluster (positive if flat is lower)": "too close to tell, as a value is within 0.05 eV of zero", "binding per atom, against lone adatoms": "all 3 methods agree"}, "structures_in_r²SCAN+rVV10": {"surface_cell_ang": [[12.68, 0.0], [6.34, 10.98]], "flat": {"shape": "three-dimensional", "raised_atoms": 0, "distances_between_neighbours_ang": [2.34, 2.35, 2.35, 2.36, 2.36, 2.36, 2.42], "each_atom's_nearest_in_the_slab_ang": ["S 2.89", "S 2.21", "S 2.25", "S 2.25", "S 2.21"], "heights_over_the_clean_slab's_highest_atom_but_H_ang": [2.87, 2.11, 2.04, 2.04, 2.11], "largest_move_of_a_slab_atom_but_H_ang": 0.02, "bader_charge_e": 0.56, "atoms'_Hirshfeld_moments_muB": [-0.2, -0.1, -0.1, -0.1, -0.1], "moment_of_the_cell_muB": -1.0, "highest_filled_and_lowest_empty_level_on_the_mesh_from_the_vacuum_eV": [-4.4, -4.17], "binding_within_the_cluster_lifted_off_and_frozen_eV": 9.13, "binding_of_that_frozen_cluster_to_the_slab_eV": 3.01, "distance_to_its_periodic_image_ang": 8.3, "atoms_from_its_middle_ang": ["Cu 0.55 -0.31 0.64", "Cu -1.67 -0.44 -0.13", "Cu -0.30 -2.35 -0.20", "Cu 1.88 1.44 -0.19", "Cu -0.46 1.66 -0.13"], "nearest_slab_atoms_ang": ["S -0.77 2.27 -2.23", "S -2.35 -0.48 -2.23", "S 2.41 2.25 -2.23", "S -0.74 -3.22 -2.23", "S 0.84 -0.49 -2.23"]}, "heaped": {"shape": "three-dimensional", "raised_atoms": 1, "distances_between_neighbours_ang": [2.31, 2.31, 2.33, 2.36, 2.36, 2.41, 2.46, 2.46, 2.49], "each_atom's_nearest_in_the_slab_ang": ["S 2.15", "S 4.33", "S 2.15", "S 3.46", "S 2.21"], "heights_over_the_clean_slab's_highest_atom_but_H_ang": [2.12, 3.95, 2.12, 3.25, 2.15], "largest_move_of_a_slab_atom_but_H_ang": 0.02, "bader_charge_e": 0.42, "atoms'_Hirshfeld_moments_muB": [0.2, 0.1, 0.2, 0.1, 0.1], "moment_of_the_cell_muB": 1.0, "highest_filled_and_lowest_empty_level_on_the_mesh_from_the_vacuum_eV": [-4.01, -3.75], "binding_within_the_cluster_lifted_off_and_frozen_eV": 9.17, "binding_of_that_frozen_cluster_to_the_slab_eV": 3.04, "distance_to_its_periodic_image_ang": 9.7, "atoms_from_its_middle_ang": ["Cu 0.43 1.19 -0.60", "Cu 0.37 -0.21 1.24", "Cu -0.82 -0.96 -0.60", "Cu -1.63 0.94 0.53", "Cu 1.65 -0.95 -0.57"], "nearest_slab_atoms_ang": ["S 0.52 1.54 -2.72", "S -1.07 -1.23 -2.72", "S 2.12 -1.22 -2.71"]}}, "lone_adatom": {"binding_against_the_free_atom_eV": {"r²SCAN+rVV10": 1.45, "PBEsol": 1.52, "rev-vdW-DF2": 1.12}, "in_r²SCAN+rVV10": {"each_atom's_nearest_in_the_slab_ang": ["S 2.25, S 2.25, S 2.25"], "heights_over_the_clean_slab's_highest_atom_but_H_ang": [1.28], "largest_move_of_a_slab_atom_but_H_ang": 0.07, "bader_charge_e": 0.36, "atoms'_Hirshfeld_moments_muB": [0.4], "moment_of_the_cell_muB": 1.0, "highest_filled_and_lowest_empty_level_on_the_mesh_from_the_vacuum_eV": [-4.29, -3.83]}}, "free_atom's_unpaired_electrons": {"r²SCAN+rVV10": 1.0, "PBEsol": 1.0, "rev-vdW-DF2": 1.0, "HSE06+D3(BJ)": 1.0}, "bulk_metal_cohesive_energy_eV": {"r²SCAN+rVV10": 4.14, "PBEsol": 4.08, "rev-vdW-DF2": 3.6}, "clean_slab_in_r²SCAN+rVV10": {"band_edges_from_the_vacuum_on_a_3x3_mesh_through_Gamma_eV": [-5.95, -3.98]}, "other_runs": "Those of the lone adatom, the clean slab and the other references are in this pair's record of two atoms, and each smaller cluster's in its own.", "run_times": ["relaxations with a learned potential, and not DFT, 5 runs (53 atoms): 1 to 18 s each on one shared H100.", "search for a cluster's structures on the learned potential PET-MAD-S v1.6.0 (53 atoms): 234 s on 8 vCPUs (AMD EPYC).", "search for a cluster's structures on the learned potential PET-OMat-S v1.0.0 (53 atoms): 188 s on 8 vCPUs (AMD EPYC).", "r²SCAN+rVV10 points of a first look at a cluster, in the DFT code, 6 runs (53 atoms): 55 to 149 s each on 8 vCPUs (AMD EPYC, Intel Xeon).", "r²SCAN+rVV10 points of a first look at a cluster (first steps chosen on PET-MAD-S v1.6.0, corrected to them), in the DFT code, 6 runs (53 atoms): 60 to 240 s each on 8 vCPUs (AMD EPYC, Intel Xeon).", "r²SCAN+rVV10 points of a first look at a cluster (first steps chosen on PET-OMat-S v1.0.0, corrected to them), in the DFT code, 3 runs (53 atoms): 56 to 156 s each on 8 vCPUs (AMD EPYC, Intel Xeon).", "r²SCAN+rVV10 points that relax a cluster, in the DFT code (53 atoms): 239 s on 8 vCPUs (Intel Xeon).", "r²SCAN+rVV10 points that relax a cluster (first steps chosen on PET-MAD-S v1.6.0, corrected to them), in the DFT code, 2 runs (53 atoms): 119 to 178 s each on 8 vCPUs (AMD EPYC, Intel Xeon).", "r²SCAN+rVV10 points that relax a cluster, with the search for lower states, in the DFT code (53 atoms): 330 s on 16 vCPUs (Intel Xeon).", "r²SCAN+rVV10 points that relax a cluster, with the search for lower states (first steps chosen on PET-OMat-S v1.0.0, corrected to them), in the DFT code (53 atoms): 791 s on 16 vCPUs (Intel Xeon).", "r²SCAN+rVV10 points that relax a cluster, with the search for lower states (first steps chosen on PET-MAD-S v1.6.0, corrected to them), in the DFT code (53 atoms): 552 s on 16 vCPUs (Intel Xeon).", "PBEsol points that relax a cluster, with the search for lower states, in the DFT code (53 atoms): 153 s on 16 vCPUs (AMD EPYC).", "rev-vdW-DF2 points that relax a cluster, with the search for lower states, in the DFT code (53 atoms): 149 s on 16 vCPUs (AMD EPYC).", "r²SCAN+rVV10 single points of a cluster lifted off its slab, with the search for lower states, in the DFT code, 2 runs (5 atoms): 141 to 257 s each on 8 vCPUs (Intel Xeon).", "PBEsol points that relax a cluster, with the search for lower states (first steps chosen on PET-OMat-S v1.0.0, corrected to them), in the DFT code (53 atoms): 482 s on 16 vCPUs (Intel Xeon).", "rev-vdW-DF2 points that relax a cluster, with the search for lower states (first steps chosen on PET-OMat-S v1.0.0, corrected to them), in the DFT code (53 atoms): 911 s on 16 vCPUs (Intel Xeon)."]}